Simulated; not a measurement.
{"material": "Pna2₁ CdP₂(100) on R-3m KBiS₂(10-14)", "family": "junctions of semiconductors and insulators", "design": {"substrate": "KBiS2", "film": "CdP2", "fit": 1}, "method": "One abrupt interface between two stoichiometric slabs in vacuum, at 0 K, with the film strained to the substrate. Indices are on the axes of each space group's standard setting. Each crystal was relaxed beforehand in r²SCAN+rVV10 in VASP. The learned potential PET-MAD ranked its faces and endings, and with D3 chose the arrangement, and but for magnetic metals and some other magnets set the film's thinning and inner displacements and each slab's far face, which DFT holds as they are. r²SCAN+rVV10 in our DFT code (PAW, 480 eV, dipole correction) relaxed up to 6 Å on each side of the interface, and the same atoms of each slab alone, for up to three pairs of endings. The values are those of the pair with the highest work of separation less the cost of its two cuts, which is the potential's less what the bare slabs gain in DFT. Band edges are those of the unstrained bulk crystals in HSE06, plus any spin–orbit shift, lined up by the atoms' potentials in each slab's middle, and followed to the interface along any field there. The spin–orbit shifts of KBiS₂ are HSE06's own, on that build. They're how far the whole zone's edges move, against the mean potential, when the coupling is turned on. The spin–orbit shifts of CdP₂ are from r²SCAN in VASP.", "check_against_measurements": {"summary": "The valence offsets were compared with published measurements on 103 pairs, whatever face was measured, and the conduction offsets on 40, many of them derived from measured gaps. They were 0.91 and 0.93 eV off (root mean square). Half of the valence offsets were within 0.38 eV, but 19 missed by over 1 eV, and the worst by 3.9 eV. Sorted afterwards, those with a face that is said to be made neutral by a partly filled plane, or with a warning of a field, did no better than predicting no change, and those with a gap of over 6 eV were about 1.2 eV off. The work and the dipole are unchecked. About a fifth of the library was added after this comparison: most of its magnets, ordered alloys and semimetals, every crystal of over 24 atoms, and those with Pr, Nd or a noble gas.", "properties": {"valence offset": {"bar": "missed, with a mean error in a change of 0.92 eV, against a bar of 0.35 and 1.76 for predicting no change", "least_change_taken_as_resolved": "0.95 eV"}, "conduction offset": {"bar": "missed, with a mean error in a change of 0.70 eV, against a bar of 0.35 and 1.42 for predicting no change", "least_change_taken_as_resolved": "0.95 eV"}}}, "known_limit": "Our DFT code often warns that a k-mesh, which is shifted off Γ, lacks the crystal's symmetry. For 107 bulk crystals with that warning, the HSE06 gaps were within 0.1 eV of VASP's. Its effect on the slabs is untested.", "warnings": ["Nothing tests how far the two crystals would react in time, or whether this interface could be grown. Other faces, endings or oxygen contents can give very different values."], "caution": "Some of these results are doubtful; see the notes after them.", "substrate": {"formula": "KBiS2", "space_group": "R-3m", "lattice_lengths_A": [4.108, 4.108, 22.064], "face": "(10-14)", "cells_in_the_ending": 1, "outer_planes_before_relaxing": "KBiS₂, KBiS₂ at 3.1 Å", "on_the_relaxed_bare_face": "each element's outermost atom lies at a depth of 0.0 Å for K, 0.1 Å for S and 0.3 Å for Bi", "hse06_gap_eV": 1.55, "r2scan_rvv10_gap_without_spin_orbit_coupling_eV": 1.78, "spin_orbit_coupling_included": true, "bare_ionisation_energy_eV": 5.11, "bare_electron_affinity_eV": 3.57}, "film": {"formula": "CdP2", "space_group": "Pna2_1", "lattice_lengths_A": [9.919, 5.402, 5.17], "face": "(100)", "cells_in_the_ending": 1, "outer_planes_before_relaxing": "Cd, P at 0.3 Å, P₂ at 1.5 Å, P at 2.7 Å", "on_the_relaxed_bare_face": "each element's outermost atom lies at a depth of 0.0 Å for P and 0.3 Å for Cd", "note": "The lattice lengths are the unstrained crystal's, and the bare levels the strained film's.", "hse06_gap_eV": 2.1, "r2scan_rvv10_gap_without_spin_orbit_coupling_eV": 1.6, "spin_orbit_coupling_included": true, "bare_ionisation_energy_eV": 5.12, "bare_electron_affinity_eV": 3.02}, "fit": "5 cells of CdP₂(100) on 4 of KBiS₂(10-14), with [02-1] along [4-40-1], in 143.8 Å² and 232 atoms; the film is strained by +3.5% and −0.5% in the plane and −1.2% along its normal", "values": {"valence_offset_eV": 1.05, "conduction_offset_eV": 1.61, "work_of_separation_J_per_m2": 0.47, "shortest_distance_across_A": 2.6, "interface_dipole_eV": 1.07, "alignment": "staggered (type II), with the lower conduction edge in KBiS₂ and the higher valence edge in CdP₂"}, "standard_errors": {}, "definitions": {"valence_offset_eV": "The film's valence edge less the substrate's.", "conduction_offset_eV": "The film's conduction edge less the substrate's.", "work_of_separation_J_per_m2": "The energy to part the interface into two relaxed slabs, with the film still strained.", "shortest_distance_across_A": "The shortest distance between an atom of the substrate and one of the film.", "interface_dipole_eV": "How far joining raises the film's levels against the substrate's, from where a common vacuum level puts them."}, "search": ["the learned potential PET-MAD, with D3's dispersion, relaxed 32 placings, and has a work of separation of 0.49 J/m² for this one", "KBiS₂ ends, before relaxing and in one cell of its face, in KBiS₂, KBiS₂ at 3.1 Å", "CdP₂ ends, before relaxing and in one cell of its face, in Cd, P at 0.3 Å, P₂ at 1.5 Å, P at 2.7 Å"], "other_endings": [], "bonding": "shortest distance across 2.60 Å (Cd–S, the film's atom first); contacts within 1.17 times their covalent radii and 0.7 Å of both atoms' shortest: Cd–S 2.8 per nm² at 2.60–2.78 Å, P–Bi 0.7 per nm² at 2.80 Å, P–K 2.8 per nm² at 3.11–3.40 Å, Cd–Bi 0.7 per nm² at 3.26 Å, Cd–K 0.7 per nm² at 3.40 Å", "structure": {"cell_A": [[8.216, 8.752, 0.0], [-8.216, 8.752, 0.0], [0.0, 0.0, 51.2]], "symbols": "S K Bi S S K Bi S S K Bi S S K Bi S S K Bi S S K Bi S S K Bi S S K Bi S S K Bi S S K Bi S S K Bi S S K Bi S S K Bi S S K Bi S S K Bi S S K Bi S S K Bi S S K Bi S S K Bi S S K Bi S S K Bi S S K Bi S S K Bi S S K Bi S S K Bi S S K Bi S S K Bi S S K Bi S Cd P P P P Cd Cd P P P P Cd Cd P P P P Cd Cd P P P P Cd Cd P P P P Cd Cd P P P P Cd Cd P P P P Cd Cd P P P P Cd Cd P P P P Cd Cd P P P P Cd Cd P P P P Cd Cd P P P P Cd Cd P P P P Cd Cd P P P P Cd Cd P P P P Cd Cd P P P P Cd Cd P P P P Cd Cd P P P P Cd Cd P P P P Cd Cd P P P P Cd", "substrate_atoms": 112, "positions_from_the_learned_potential_A": [[6.16, 8.37, 6.63], [0.0, 14.68, 6.53], [-0.0, 10.18, 6.83], [-2.05, 12.3, 6.88], [0.0, 10.24, 9.43], [6.17, 7.83, 9.69], [-2.05, 12.32, 9.56], [0.0, 14.21, 9.78], [-2.05, 12.2, 12.54], [-0.0, 9.79, 12.68], [-0.0, 14.17, 12.68], [6.16, 7.38, 12.82], [-0.0, 14.13, 15.52], [-2.05, 11.72, 15.67], [6.16, 7.34, 15.67], [-0.0, 9.31, 15.81], [6.16, 7.31, 18.51], [-0.0, 13.65, 18.66], [-0.0, 9.27, 18.66], [-2.05, 11.24, 18.8], [0.13, 9.29, 21.59], [6.03, 6.78, 21.61], [-2.08, 11.07, 21.69], [-0.08, 13.18, 21.8], [-2.03, 10.97, 24.34], [-4.24, 8.75, 24.71], [-3.95, 12.9, 24.64], [-2.17, 14.88, 24.66], [2.05, 8.37, 6.63], [4.11, 5.93, 6.53], [-4.11, 10.18, 6.83], [2.06, 3.55, 6.88], [-4.11, 10.24, 9.43], [2.06, 7.83, 9.69], [2.06, 3.57, 9.56], [4.11, 5.46, 9.78], [2.05, 3.45, 12.54], [-4.11, 9.79, 12.68], [4.11, 5.41, 12.68], [2.05, 7.38, 12.82], [4.11, 5.38, 15.52], [2.05, 2.97, 15.67], [2.05, 7.34, 15.67], [-4.11, 9.31, 15.81], [2.05, 7.31, 18.51], [4.11, 4.9, 18.66], [-4.11, 9.27, 18.66], [2.05, 2.49, 18.8], [-4.13, 9.17, 21.51], [2.09, 6.81, 21.74], [1.98, 2.41, 21.66], [-4.18, 13.04, 21.91], [1.81, 2.23, 24.85], [7.82, 8.79, 24.4], [0.0, 4.59, 24.94], [2.31, 6.33, 24.81], [-6.16, 8.37, 6.63], [-4.1, 5.93, 6.53], [4.1, 10.18, 6.83], [2.06, 12.3, 6.88], [4.11, 10.24, 9.43], [-6.16, 7.83, 9.69], [2.06, 12.32, 9.56], [-4.11, 5.46, 9.78], [2.05, 12.2, 12.54], [4.11, 9.79, 12.68], [-4.11, 5.41, 12.68], [-6.16, 7.38, 12.82], [-4.11, 5.38, 15.52], [2.05, 11.72, 15.67], [-6.16, 7.34, 15.67], [4.11, 9.31, 15.81], [-6.16, 7.31, 18.51], [-4.11, 4.9, 18.66], [4.11, 9.27, 18.66], [2.05, 11.24, 18.8], [4.1, 9.29, 21.57], [-6.21, 6.86, 21.51], [2.11, 11.19, 21.64], [-4.0, 4.61, 21.81], [2.28, 11.45, 24.35], [0.37, 9.03, 24.91], [0.01, 13.33, 24.4], [1.72, 15.26, 24.46], [-2.05, 8.37, 6.63], [0.0, 5.93, 6.53], [-0.0, 1.42, 6.83], [-2.05, 3.55, 6.88], [0.0, 1.49, 9.43], [-2.05, 7.83, 9.69], [-2.05, 3.57, 9.56], [0.0, 5.46, 9.78], [-2.05, 3.45, 12.54], [-0.0, 1.04, 12.68], [-0.0, 5.41, 12.68], [-2.05, 7.38, 12.82], [-0.0, 5.38, 15.52], [-2.05, 2.97, 15.67], [-2.05, 7.34, 15.67], [-0.0, 0.56, 15.81], [-2.05, 7.31, 18.51], [-0.0, 4.9, 18.66], [-0.0, 0.52, 18.66], [-2.05, 2.49, 18.8], [-0.12, 0.48, 21.43], [-1.9, 6.94, 21.74], [-2.01, 2.54, 21.56], [0.03, 4.37, 21.79], [-2.27, 2.79, 24.97], [4.25, 8.8, 25.02], [-4.24, 4.73, 24.45], [-1.72, 6.72, 24.87], [-3.87, 11.42, 44.33], [-6.09, 10.21, 44.67], [-5.48, 8.53, 43.41], [-2.17, 9.86, 43.23], [-3.68, 8.75, 42.13], [-2.56, 6.43, 41.82], [-4.2, 9.9, 39.94], [2.92, 3.53, 39.63], [-5.51, 8.17, 38.49], [-2.17, 10.22, 38.38], [-4.26, 6.78, 37.28], [-2.0, 8.01, 36.98], [-3.64, 11.5, 35.02], [-5.9, 10.28, 34.71], [-5.46, 8.47, 33.61], [-2.22, 9.92, 33.5], [-3.65, 8.78, 32.36], [-2.56, 6.4, 32.05], [-4.15, 9.86, 30.09], [2.94, 3.48, 29.89], [-5.5, 8.17, 28.65], [-2.17, 10.18, 28.42], [-4.41, 6.7, 27.41], [-2.07, 7.71, 27.26], [-5.51, 6.17, 44.33], [0.49, 13.71, 44.67], [1.09, 12.03, 43.41], [-3.81, 4.6, 43.23], [2.9, 12.25, 42.13], [4.01, 9.93, 41.82], [2.38, 13.4, 39.94], [1.28, 15.78, 39.63], [1.06, 11.67, 38.49], [-3.82, 4.97, 38.38], [2.32, 10.28, 37.28], [4.58, 11.51, 36.98], [-5.28, 6.25, 35.02], [0.67, 13.78, 34.71], [1.11, 11.97, 33.61], [-3.87, 4.67, 33.5], [2.92, 12.28, 32.36], [4.02, 9.91, 32.05], [2.35, 13.45, 30.17], [1.26, 15.82, 29.83], [1.13, 11.63, 28.73], [-3.86, 4.98, 28.58], [2.28, 10.23, 27.42], [4.63, 11.47, 27.31], [1.06, 9.67, 44.33], [-1.16, 8.46, 44.67], [-0.55, 6.78, 43.41], [2.76, 8.1, 43.23], [1.25, 7.0, 42.13], [2.37, 4.68, 41.82], [0.73, 8.15, 39.94], [-0.37, 10.53, 39.63], [-0.58, 6.42, 38.49], [2.76, 8.47, 38.38], [0.67, 5.03, 37.28], [2.93, 6.26, 36.98], [1.29, 9.75, 35.02], [-0.97, 8.53, 34.71], [-0.53, 6.72, 33.61], [2.71, 8.17, 33.5], [1.27, 7.03, 32.36], [2.37, 4.65, 32.05], [0.74, 8.21, 30.17], [-0.42, 10.51, 29.78], [-0.59, 6.36, 28.86], [2.78, 8.51, 28.61], [0.6, 4.99, 27.65], [2.83, 6.26, 27.34], [-0.58, 4.42, 44.33], [-2.8, 3.21, 44.67], [6.02, 10.28, 43.41], [1.12, 2.85, 43.23], [-0.39, 1.75, 42.13], [-7.49, 8.18, 41.82], [-0.91, 2.9, 39.94], [-2.01, 5.28, 39.63], [5.99, 9.92, 38.49], [1.11, 3.22, 38.38], [7.25, 8.53, 37.28], [-6.93, 9.76, 36.98], [-0.35, 4.5, 35.02], [-2.61, 3.28, 34.71], [6.04, 10.22, 33.61], [1.06, 2.92, 33.5], [-0.37, 1.78, 32.36], [-7.49, 8.16, 32.05], [-0.97, 2.94, 30.24], [-2.09, 5.23, 29.9], [6.04, 9.91, 28.81], [1.09, 3.19, 28.72], [7.13, 8.58, 27.43], [-6.98, 9.85, 27.21], [5.99, 7.92, 44.33], [3.77, 6.71, 44.67], [4.38, 5.03, 43.41], [-0.52, 15.11, 43.23], [-2.03, 14.0, 42.13], [-0.92, 11.68, 41.82], [5.66, 6.4, 39.94], [4.56, 8.78, 39.63], [4.35, 4.67, 38.49], [-0.53, 15.47, 38.38], [-2.61, 12.03, 37.28], [-0.35, 13.26, 36.98], [6.22, 8.0, 35.02], [3.96, 6.78, 34.71], [4.4, 4.97, 33.61], [-0.58, 15.17, 33.5], [-2.01, 14.03, 32.36], [-0.91, 11.66, 32.05], [5.67, 6.43, 30.16], [4.58, 8.75, 29.89], [4.36, 4.65, 28.74], [-0.54, 15.59, 28.58], [-2.74, 12.04, 27.38], [-0.52, 13.26, 27.61]], "relaxed_positions_A": [[6.16, 8.37, 6.63], [0.0, 14.68, 6.53], [-0.0, 10.18, 6.83], [-2.05, 12.3, 6.88], [0.0, 10.24, 9.43], [6.17, 7.83, 9.69], [-2.05, 12.32, 9.56], [0.0, 14.21, 9.78], [-2.05, 12.2, 12.54], [0.0, 9.79, 12.68], [0.0, 14.17, 12.68], [6.16, 7.38, 12.82], [0.0, 14.13, 15.52], [-2.05, 11.72, 15.67], [6.16, 7.34, 15.67], [0.0, 9.31, 15.81], [6.16, 7.31, 18.51], [0.0, 13.65, 18.66], [0.0, 9.27, 18.66], [-2.05, 11.24, 18.8], [0.13, 9.28, 21.57], [6.03, 6.77, 21.61], [-2.09, 11.07, 21.7], [-0.08, 13.18, 21.76], [-2.03, 10.96, 24.33], [-4.23, 8.73, 24.69], [-3.95, 12.9, 24.65], [-2.18, 14.89, 24.63], [2.05, 8.37, 6.63], [4.11, 5.93, 6.53], [-4.11, 10.18, 6.83], [2.06, 3.55, 6.88], [-4.11, 10.24, 9.43], [2.06, 7.83, 9.69], [2.06, 3.57, 9.56], [4.11, 5.46, 9.78], [2.05, 3.45, 12.54], [-4.11, 9.79, 12.68], [4.11, 5.41, 12.68], [2.05, 7.38, 12.82], [4.11, 5.38, 15.52], [2.05, 2.97, 15.67], [2.05, 7.34, 15.67], [-4.11, 9.31, 15.81], [2.05, 7.31, 18.51], [4.11, 4.9, 18.66], [-4.11, 9.27, 18.66], [2.05, 2.49, 18.8], [-4.11, 9.16, 21.49], [2.08, 6.8, 21.74], [1.98, 2.38, 21.74], [-4.18, 13.02, 21.92], [1.84, 2.22, 24.75], [7.83, 8.78, 24.4], [0.02, 4.62, 24.93], [2.31, 6.31, 24.8], [-6.16, 8.37, 6.63], [-4.1, 5.93, 6.53], [4.1, 10.18, 6.83], [2.06, 12.3, 6.88], [4.11, 10.24, 9.43], [-6.16, 7.83, 9.69], [2.06, 12.32, 9.56], [-4.11, 5.46, 9.78], [2.05, 12.2, 12.54], [4.11, 9.79, 12.68], [-4.11, 5.41, 12.68], [-6.16, 7.38, 12.82], [-4.11, 5.38, 15.52], [2.05, 11.72, 15.67], [-6.16, 7.34, 15.67], [4.11, 9.31, 15.81], [-6.16, 7.31, 18.51], [-4.11, 4.9, 18.66], [4.11, 9.27, 18.66], [2.05, 11.24, 18.8], [4.09, 9.27, 21.53], [-6.21, 6.85, 21.52], [2.1, 11.18, 21.64], [-3.99, 4.58, 21.79], [2.28, 11.42, 24.34], [0.36, 9.02, 24.92], [-0.0, 13.34, 24.38], [1.72, 15.24, 24.48], [-2.05, 8.37, 6.63], [0.0, 5.93, 6.53], [-0.0, 1.42, 6.83], [-2.05, 3.55, 6.88], [0.0, 1.49, 9.43], [-2.05, 7.83, 9.69], [-2.05, 3.57, 9.56], [0.0, 5.46, 9.78], [-2.05, 3.45, 12.54], [0.0, 1.04, 12.68], [0.0, 5.41, 12.68], [-2.05, 7.38, 12.82], [0.0, 5.38, 15.52], [-2.05, 2.97, 15.67], [-2.05, 7.34, 15.67], [0.0, 0.56, 15.81], [-2.05, 7.31, 18.51], [0.0, 4.9, 18.66], [0.0, 0.52, 18.66], [-2.05, 2.49, 18.8], [-0.11, 0.46, 21.42], [-1.9, 6.91, 21.73], [-2.01, 2.53, 21.56], [0.03, 4.35, 21.76], [-2.26, 2.77, 24.95], [4.23, 8.82, 25.0], [-4.21, 4.68, 24.45], [-1.71, 6.69, 24.86], [-3.88, 11.44, 44.36], [-6.1, 10.22, 44.7], [-5.49, 8.54, 43.44], [-2.18, 9.87, 43.26], [-3.69, 8.77, 42.16], [-2.57, 6.44, 41.84], [-4.21, 9.92, 39.97], [2.9, 3.54, 39.66], [-5.52, 8.18, 38.52], [-2.19, 10.23, 38.41], [-4.27, 6.79, 37.31], [-2.01, 8.02, 37.0], [-3.65, 11.52, 35.04], [-5.91, 10.29, 34.74], [-5.47, 8.48, 33.64], [-2.24, 9.93, 33.53], [-3.67, 8.79, 32.39], [-2.57, 6.42, 32.08], [-4.15, 9.88, 30.11], [2.92, 3.51, 29.89], [-5.49, 8.16, 28.66], [-2.18, 10.17, 28.43], [-4.43, 6.68, 27.39], [-2.08, 7.71, 27.27], [-5.52, 6.19, 44.36], [0.47, 13.73, 44.7], [1.08, 12.05, 43.44], [-3.82, 4.62, 43.26], [2.88, 12.27, 42.16], [4.0, 9.94, 41.84], [2.36, 13.42, 39.97], [1.26, 15.79, 39.66], [1.05, 11.68, 38.52], [-3.83, 4.98, 38.41], [2.3, 10.3, 37.31], [4.56, 11.52, 37.0], [-5.3, 6.27, 35.04], [0.66, 13.79, 34.74], [1.1, 11.98, 33.64], [-3.88, 4.68, 33.53], [2.9, 12.29, 32.39], [4.0, 9.92, 32.08], [2.35, 13.46, 30.18], [1.26, 15.83, 29.84], [1.14, 11.62, 28.73], [-3.85, 4.96, 28.58], [2.28, 10.21, 27.42], [4.63, 11.45, 27.31], [1.05, 9.69, 44.36], [-1.17, 8.47, 44.7], [-0.56, 6.79, 43.44], [2.75, 8.12, 43.26], [1.24, 7.02, 42.16], [2.36, 4.69, 41.84], [0.72, 8.17, 39.97], [-0.38, 10.54, 39.66], [-0.59, 6.43, 38.52], [2.74, 8.48, 38.41], [0.66, 5.04, 37.31], [2.92, 6.27, 37.0], [1.28, 9.77, 35.04], [-0.99, 8.54, 34.74], [-0.54, 6.73, 33.64], [2.69, 8.18, 33.53], [1.26, 7.04, 32.39], [2.36, 4.67, 32.08], [0.73, 8.23, 30.19], [-0.43, 10.53, 29.78], [-0.59, 6.36, 28.87], [2.78, 8.49, 28.64], [0.6, 4.99, 27.64], [2.85, 6.26, 27.34], [-0.59, 4.44, 44.36], [-2.81, 3.22, 44.7], [6.01, 10.3, 43.44], [1.11, 2.87, 43.26], [-0.4, 1.76, 42.16], [-7.5, 8.19, 41.84], [-0.92, 2.92, 39.97], [-2.02, 5.29, 39.66], [5.98, 9.93, 38.52], [1.1, 3.23, 38.41], [7.23, 8.54, 37.31], [-6.94, 9.77, 37.0], [-0.37, 4.52, 35.04], [-2.63, 3.29, 34.74], [6.03, 10.23, 33.64], [1.05, 2.93, 33.53], [-0.38, 1.79, 32.39], [-7.5, 8.17, 32.08], [-0.96, 2.94, 30.24], [-2.1, 5.22, 29.91], [6.05, 9.9, 28.8], [1.09, 3.17, 28.7], [7.11, 8.55, 27.41], [-6.98, 9.82, 27.2], [5.98, 7.94, 44.36], [3.76, 6.72, 44.7], [4.36, 5.04, 43.44], [-0.54, 15.12, 43.26], [-2.05, 14.02, 42.16], [-0.93, 11.69, 41.84], [5.65, 6.42, 39.97], [4.55, 8.79, 39.66], [4.33, 4.68, 38.52], [-0.54, 15.48, 38.41], [-2.63, 12.05, 37.31], [-0.37, 13.27, 37.0], [6.2, 8.02, 35.04], [3.94, 6.79, 34.74], [4.39, 4.98, 33.64], [-0.59, 15.18, 33.53], [-2.03, 14.04, 32.39], [-0.93, 11.67, 32.08], [5.67, 6.43, 30.17], [4.58, 8.76, 29.91], [4.37, 4.65, 28.73], [-0.53, 15.57, 28.59], [-2.77, 12.01, 27.36], [-0.52, 13.24, 27.59]], "largest_force_eV_per_A": 0.047}, "notes_on_the_results": {"warnings": ["The comparison with measurements had no search of the whole zone, and took every spin–orbit shift from r²SCAN, so it doesn't test how the edges of KBiS₂ are found here."]}, "run_times": ["structure search with the learned potential PET-MAD and D3 (232 atoms): 426 s on 16 vCPUs (AMD EPYC).", "r²SCAN+rVV10 potentials and edges of a bulk crystal in our DFT code, 2 runs (4 to 12 atoms): 5 to 7 s each on 16 vCPUs (AMD EPYC).", "HSE06 band edges of a bulk crystal in our DFT code, 2 runs (4 to 12 atoms): 7 to 13 s each on 16 vCPUs (AMD EPYC).", "r²SCAN+rVV10 relaxation of a slab in our DFT code, 3 runs (112 to 232 atoms): 107 to 1,248 s each on 16 vCPUs (Intel Xeon).", "r²SCAN+rVV10 single point of a slab in our DFT code, 3 runs (112 to 232 atoms): 42 to 444 s each on 16 vCPUs (Intel Xeon).", "HSE06 band edges of KBiS₂, at listed points and over the zone, in our DFT code (4 atoms): 15 s on 16 vCPUs (AMD EPYC).", "HSE06 band edges of KBiS₂ over the zone, without and with spin–orbit coupling, each started from r²SCAN, in our DFT code (4 atoms): 42 s on 16 vCPUs (Intel Xeon).", "HSE06 band edges of CdP₂, at listed points and over the zone, in our DFT code (12 atoms): 26 s on 16 vCPUs (AMD EPYC)."]}